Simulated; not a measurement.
{"formula": "Ba3GdScS6", "space_group": "R-3c", "property": "orbital make-up of the electronic states", "method": {"name": "r²SCAN+rVV10, with Löwdin's projections of the states", "program": "our DFT code", "known_error": "In our tests on 61 crystals, our DFT code and VASP agreed within 0.05 eV on a centre and 1 point on a share nine times in ten, but another choice of orbitals often changes a share by 10 to 60% of itself, and typically moves a centre by 0.1 eV, or by 0.3 for an early metal's d and 0.7 for a metal's p."}, "notes": ["Our DFT code projects the states on free atoms' orbitals, made orthogonal by Löwdin's method, and our own script averages over energy, so counts and shares are approximate.", "A shell's centre is the mean energy of the middle 80% of its filled states, over all its element's atoms, and its marks are the means around their 10% and 90% points. Its count includes its share of the bonds, so a formally empty shell has one too.", "r²SCAN puts Gd's filled 4f states about 3 eV too high, and its empty ones too low.", "Energies are from the valence-band top, and states are counted down to −12 eV, or −17 for Ba 5p, Gd 5d, Sc 3d and S 3p. A shell may have gaps between its marks, so its centre is a mean and needn't be a level. Weight in a distant band can pull a mark far out, and the centre too.", "The shares of the highest filled and the lowest empty state are means over any states that are degenerate with them. Those within 0.3 eV can differ, since a flatter band nearby can outweigh that state.", "The rest of the states lies in shells that aren't named, such as most elements' outer s, or in no orbital, as between the atoms. Most metals' empty p shells aren't projected on, so their neighbours' counts and shares take in part of that weight.", "The empty d shell of Ba is projected on for the shares, and not for the counts.", "The d shells of Ba, Gd and Sc are wide enough to take in part of the neighbours' states, so their weight in the filled states can be too high.", "These states are calculated without spin–orbit coupling, which would split Ba 5p and Gd 4f.", "The remaining notes are on the crystal's structure and ground state.", "The gap in r²SCAN+rVV10 is typically 20 to 30% too narrow, by our tests.", "r²SCAN+rVV10 can choose the wrong magnetic order, or give one to a crystal that really has none."], "caution": "The crystal's structure or ground state is in some doubt; see the notes after the results.", "structure": {"cell": {"a": 12.077, "c": 13.845}, "sites": [["Ba", "18e", 0.3763, 0, 0.25], ["Gd", "6a", 0, 0, 0.25], ["Sc", "6b", 0, 0, 0], ["S", "36f", 0.0241, 0.1803, 0.3856]], "relaxed_in": "r²SCAN+rVV10", "starting_structure": "a guess, made by putting other elements into another crystal's structure, and relaxing or resizing it with learned potentials"}, "values": {"filled_shells": {"Ba 5p": {"electrons_per_atom": 6.0, "centre_eV": -11.79, "lower_mark_eV": -12.5, "upper_mark_eV": -10.6}, "Gd 5d": {"electrons_per_atom": 1.9, "centre_eV": null, "lower_mark_eV": null, "upper_mark_eV": -0.8}, "Gd 4f": {"electrons_per_atom": 7.1, "centre_eV": -3.9, "lower_mark_eV": -3.9, "upper_mark_eV": -3.9}, "Sc 3d": {"electrons_per_atom": 1.6, "centre_eV": null, "lower_mark_eV": null, "upper_mark_eV": -1.0}, "S 3p": {"electrons_per_atom": 5.1, "centre_eV": -1.49, "lower_mark_eV": -2.7, "upper_mark_eV": -0.4}}, "shares_within_0.3_eV_of_the_valence_band_top_percent": {"S 3p": 91, "Ba 5d": 4, "Gd 5d": 1, "Gd 4f": 1, "Sc 3d": 1, "the rest": 3}, "shares_within_0.3_eV_of_the_conduction_band_bottom_percent": {"Sc 3d": 40, "Gd 5d": 29, "Ba 5d": 15, "S 3p": 7, "Gd 4f": 1, "the rest": 9}, "shares_of_the_highest_filled_state_percent": {"S 3p": 96, "Ba 5d": 1, "Gd 4f": 1, "the rest": 2}, "shares_of_the_lowest_empty_state_percent": {"Sc 3d": 38, "Gd 5d": 33, "Ba 5d": 14, "S 3p": 6, "the rest": 10}, "other_spins_edge_below_the_valence_band_top_eV": 0.06, "other_spins_edge_above_the_conduction_band_bottom_eV": 0.2, "top_and_bottom_have_opposite_spins": false}, "ground_state": {"method": "r²SCAN+rVV10", "program": "our DFT code", "energy_above_hull_meV_per_atom": 0, "magnetic_order": "ferromagnetic", "kind_of_order_is_decided_in_this_method": false}, "notes_on_the_results": {"notes": ["Part of Gd 5d lies far down, among the s bands, which pull its lower mark down to −11.2 eV, and can pull its centre too, which comes out at −3.09 eV, so neither is given as a value.", "Part of Sc 3d lies far down, among the s bands, which pull its lower mark down to −9.1 eV, and can pull its centre too, which comes out at −2.31 eV, so neither is given as a value.", "The highest energy at which Ba 5p holds most of the states is −11.36 eV, with no empty range between that and the next filled states.", "The remaining notes are on the crystal's structure and ground state.", "The magnetic order is undecided, since the lowest states are too close to rank with confidence.", "The gap depends on the order: in r²SCAN+rVV10 and on the same k-points, another state, with opposed spins and no net moment, has a gap that is 0.12 eV wider."]}, "run_times": {"this_property": ["Our DFT code, r²SCAN+rVV10 single point with density of states, 2 runs (22 atoms, 3×3×3 k-mesh, 7×7×7 k-mesh for the density of states, spin-polarised): 41 s to 2.4 min each on 16 vCPUs.", "Of these, the runs added for the analysis of the shells (methods run: r²SCAN+rVV10) used 38 vCPU-minutes.", "Of these, the runs added for the analysis of the band edges (methods run: r²SCAN+rVV10) used 11 vCPU-minutes.", "A calculation may also rest on runs that weren't added for it."]}}